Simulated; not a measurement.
{"capacitor": "A film of wurtzite AlN (0001), 8 cation planes thick, at the polar bulk's lattice, between Ni-ended NiSi₂(001) electrodes, polarised upwards, with one N vacancy in the outermost layer at the bottom face", "model": "It's a periodic stack at 0 K, which starts as one domain with abrupt, coherent interfaces, though the search may move their outermost anions. One slab of the electrode joins the film's top to the next image's bottom, which shorts the capacitor. The cell's area is 74.9 Å², each plane has 9 of the film's cations, and the electrodes are strained onto it. Unless a change is named, the film starts stoichiometric, in whole bilayers. Polarisation is counted from the flat, layered form's, so it points to the metal-polar face.", "method": "Plane-wave PAW DFT in VASP 6.6.1 at 520 eV, with 3 irreducible k-points, Gaussian smearing of 0.15 eV and no spin. For each face the learned potential PET-MAD proposed structures, from a basin-hopping search of the registry and the outermost atoms' places, at one orientation of the electrode. Where it found several low ones, they were ranked by three DFT steps each, in a film of 6 cation planes whose middle was held as in the bulk. The whole stack's atoms and its third cell vector were then relaxed in r²SCAN+rVV10, with PET-MAD proposing the steps. Every other method is a single point on that structure. In that relaxed stack PET-MAD tried 9 anions to take. After three DFT steps its best starts had 0.00 eV, 0.26 eV and 0.02 eV (from the unrelaxed site) over the one that was relaxed in r²SCAN+rVV10, as a neutral cell. The defect repeats every 75 Å² (1.3×10¹⁴ cm⁻²), with its nearest image 5.4 Å away. A defect can trade electrons with the electrodes, and a charged one is then a sheet of charge, which can cost more than a dilute one would. The N goes to N₂ at 0 K, with no zero-point energy or correction of the molecule's binding. Where atoms took each other's sites, the defect is given where it ended. The emptied site is carried with the cation planes beside it. The bands' shifts are those of the electrostatic potential at the cations. A barrier is the distance from the Fermi level to the film's band edge, extrapolated to its outermost cations along the straight line of the electrostatic potential at its middle's atoms, whose slope is the field. In a polar (001) fluorite that line is fitted with a tail from each face, which falls to 31% a plane, so its field is the one that the middle would have without the faces' distortions. r²SCAN+rVV10's edges are those of a crystal that repeats the film's middle, on a Γ-centred mesh and without spin–orbit coupling. A layer's offset is null where it lacks a fifth or more of the bulk's anions.", "known_errors": "These energies have no measured values to be checked against. Faces of nearly the same energy can have very different barriers, and the search can miss a lower one. Between HfO₂, Hf₀.₅Zr₀.₅O₂ and ZrO₂ on one electrode, beyond the usual shift between those films, 30% of the barriers differed by over 0.25 eV (14% of their mean), and the worst by 2.5 eV, which can reverse the change on switching. So such a difference may come from the face that was found, and not from the film or electrode.", "numerical_checks": "The relaxation took 4 DFT points, and left a largest force of 0.029 eV/Å. A single point with spin ended with no moment over 0.05 µB.", "doubts": ["Some of these results are doubtful; see the notes after them."], "the_film's_bulk": {"lattice": "stress-free", "atoms_in_its_cell": 4, "that_cell's_r²SCAN+rVV10_edges_A": [3.101, 3.101, 4.968], "angles_deg": [90.0, 90.0, 120.0], "gaps_eV": {"r²SCAN+rVV10": 4.93, "PBEsol": 4.22, "LDA": 4.32, "RPBE": 4.34, "TASK": 6.01, "HSE06": 5.67}, "the_polar_phase's_r²SCAN+rVV10_polarisation_across_the_film_uC_per_cm2": 135.2, "its_PBEsol_optical_permittivity": 4.7}, "the_electrodes": {"crystal": "fluorite-type NiSi₂", "face": "Ni-ended NiSi₂(001)", "r²SCAN+rVV10_bulk_a_b_c_A": [5.373, 5.373, 5.373], "principal_strains_to_fit_the_film_percent": [3.9, 0.0], "atomic_planes": 7, "atoms_in_its_first_plane": {"Ni": 5}}, "energy_to_make_it_eV": {"r²SCAN+rVV10": 3.26, "PBEsol": 2.75, "LDA": 3.16, "RPBE": 2.28, "the_methods_agree_in_sign": "yes", "PBEsol_on_a_finer_k-mesh": 2.75}, "without_the_defect": {"outcome": "It stays polar, with 98% of the bulk's polarisation across its middle.", "r²SCAN+rVV10_barriers_at_the_bottom_and_top_eV": {"for_electrons": [2.92, 2.19], "for_holes": [1.99, 2.71]}, "r²SCAN+rVV10_upward_field_MV_per_cm": -4.2}, "r²SCAN+rVV10_surroundings": {"the_emptied_site": {"height_above_the_bottom_cation_plane_A": -0.58, "its_nearest_atoms_before_A": "Al 1.84; Al 1.85; Al 1.87; Ni 2.05", "and_after_A": "Ni 1.34; Al 1.81; Al 1.85; Al 1.89; N 2.98; Si 3.00"}, "electrons_that_the_electrode's_own_atoms_gain_at_the_bottom_and_top_by_Bader": [1.56, -0.01], "cation_planes_from_the_bottom": {"height_A": [0.0, 2.48, 4.96, 7.45, 9.93, 12.41, 14.89, 17.41], "cations'_offset_above_their_layer's_anions_A": [0.52, 0.58, 0.58, 0.58, 0.58, 0.58, 0.58, 0.61], "that_offset_in_the_bulk_A": [0.59, 0.59, 0.59, 0.59, 0.59, 0.59, 0.59, 0.59], "states_at_the_Fermi_level_per_eV_and_cation": [0.006, 0.00044, 4.4e-05, 8.1e-06, 3.7e-05, 0.00036, 0.0023, 0.012], "cations'_mean_Bader_charge_e": [2.33, 2.39, 2.4, 2.39, 2.4, 2.4, 2.39, 2.29], "that_offset_without_the_defect_A": [0.55, 0.58, 0.58, 0.58, 0.58, 0.58, 0.58, 0.61], "the_defect's_shift_of_the_bands_against_the_Fermi_level_eV": [-0.21, -0.12, -0.09, -0.08, -0.06, -0.04, -0.02, 0.0]}}, "r²SCAN+rVV10_structure": {"formula": "N71Al72Ni20Si30", "cell_A": [[0.0, 5.371, 0.0], [-13.953, 2.685, 0.0], [-4.399, 1.758, 28.994]], "only_these_atoms_are_printed": "those within 4.5 Å of the defect", "the_emptied_site_x_y_z_A": [-10.78, 6.27, -0.58], "atoms_x_y_z_A": "Si -11.10 4.82 -3.52; Si -8.08 4.39 -3.50; Si -8.95 6.94 -3.37; Ni -7.01 6.03 -2.41; Si -0.01 4.01 -2.37; Ni -9.76 3.41 -2.35; Si -12.15 2.99 -2.23; Ni -10.78 6.42 -1.90; N -13.90 6.27 -0.60; N -12.35 3.54 -0.52; N -7.58 6.25 -0.52; N -9.20 3.56 -0.46; Al -12.28 5.38 -0.12; Al -9.17 5.37 -0.12; Al -7.66 2.66 -0.01; Al -10.73 2.66 0.00; Al -13.91 2.69 0.08; N -12.30 5.36 1.82; N -9.22 5.38 1.84; N -10.76 2.66 1.89; N -7.64 2.68 1.90; N -13.85 8.04 1.95; Al -9.20 3.58 2.43; Al -12.30 3.58 2.46; Al -10.76 6.24 2.46; Al -7.67 6.26 2.47; Al -13.85 6.24 2.48"}, "notes_on_the_results": {"doubts": ["In this stack, the bottom electrode's planes 1 and 2, counted from the film, rearranged, with atoms up to 1.0 Å (rms) from its crystal's sites.", "In the capacitor that it's compared with, the bottom electrode's planes 1 and 2, counted from the film, rearranged, with atoms up to 1.1 Å (rms) from its crystal's sites."]}, "run_times": ["r²SCAN+rVV10 relaxation of the film's bulk crystal in VASP (4 atoms): 126 s on 32 vCPUs (AMD EPYC).", "r²SCAN+rVV10, PBEsol, LDA, RPBE, TASK band edges of the film's bulk crystal in VASP (4 atoms): 22 s on 32 vCPUs (AMD EPYC).", "HSE06 band edges of the film's bulk crystal in VASP (4 atoms): 49 s on 32 vCPUs (AMD EPYC).", "r²SCAN+rVV10 Berry phases and PBEsol optical permittivity of the film's bulk crystal in VASP (4 atoms): 206 s on 32 vCPUs (Intel Xeon).", "r²SCAN+rVV10 relaxation of an electrode's bulk crystal in VASP (12 atoms): 1,356 s on 16 vCPUs (AMD EPYC).", "r²SCAN+rVV10 relaxation and single points of a molecule in VASP (2 atoms): 178 s on 16 vCPUs (AMD EPYC).", "search for an interface's structure with the learned potential PET-MAD, 2 runs (122 atoms): 665 to 709 s each on 32 vCPUs (AMD EPYC).", "first relaxation of a capacitor with the learned potential PET-MAD, 4 runs (158 to 194 atoms): 12 to 22 s each on 8 vCPUs (AMD EPYC, Intel Xeon).", "r²SCAN+rVV10 relaxation of a capacitor in VASP, with steps from PET-MAD, 8 runs (158 to 194 atoms): 1,190 to 3,039 s each on 32 vCPUs (AMD EPYC, Intel Xeon).", "search for a defect's site with the learned potential PET-MAD, 2 runs (194 atoms): 105 to 113 s each on 32 vCPUs (AMD EPYC, Intel Xeon).", "r²SCAN+rVV10 single point of a capacitor in VASP, with Bader charges by critic2, 2 runs (193 to 194 atoms): 1,096 to 1,309 s each on 32 vCPUs (AMD EPYC).", "PBEsol, LDA, RPBE single points of a capacitor in VASP, 2 runs (193 to 194 atoms): 946 to 966 s each on 32 vCPUs (AMD EPYC).", "PBEsol single point of a capacitor in VASP, 2 runs (193 to 194 atoms): 661 to 911 s each on 32 vCPUs (AMD EPYC).", "r²SCAN+rVV10 single point of a capacitor with spin in VASP, 2 runs (193 to 194 atoms): 1,835 to 2,032 s each on 32 vCPUs (AMD EPYC, Intel Xeon).", "single points of a capacitor in VASP, with no result: 1,432 s on 32 vCPUs (AMD EPYC).", "r²SCAN+rVV10 band edges and Berry phase of a crystal that repeats the film's middle in VASP (4 atoms): 48 s on 32 vCPUs (AMD EPYC)."]}